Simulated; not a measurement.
{"formula": "Ba4PaIr3O12", "space_group": "R-3m", "property": "magnetic ground state among collinear orders", "method": {"name": "r²SCAN", "program": "dft", "known_error": "On compounds of Ce, Yb and the actinides in our tests, it told rightly whether a magnet has a net moment or is an antiferromagnet in 29 of 41, and gave moments to 30 of 43 that have no magnetic order. Its competing phases and elements may have used any of our builds. Put on one zero, their energies agreed within 0.13 meV per atom in nine of ten, but about one magnetic run in fifty ended in another state."}, "notes": ["The values leave out spin–orbit coupling.", "Few compounds of Pa have been made, so a missing competing phase is likelier than usual.", "Where empty 5f levels set the gap, that in r²SCAN can be far narrower than a hybrid functional's, and we haven't tested it against measurement."], "values": {"magnetic_order": "none", "kind_of_order_is_decided_in_this_method": true, "net_moment_μB_per_formula_unit": 0.0}, "structure": {"cell": {"a": 5.891, "c": 29.408}, "sites": [["Ba", "6c", 0, 0, 0.1327], ["Ba", "6c", 0, 0, 0.2797], ["Pa", "3a", 0, 0, 0], ["Ir", "3b", 0, 0, 0.5], ["Ir", "6c", 0, 0, 0.415], ["O", "18h", 0.1592, 0.8408, 0.4582], ["O", "18h", 0.1615, 0.8385, 0.6241]], "relaxed_in": "r²SCAN", "starting_structure": "a guess, made by putting other elements into another crystal's structure, and relaxing or resizing it with learned potentials"}, "ground_state": {"method": "r²SCAN", "program": "dft", "energy_above_hull_meV_per_atom": 0}, "notes_on_the_results": {"notes": ["The crystal's relaxation began in space group C2/m with 20 atoms in the primitive cell, and ended within 0.03 Å of the higher symmetry of space group R-3m.", "No moments survive from a start with parallel spins."]}}